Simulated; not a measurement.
{"series": "Competing phases: perovskite KMO₃, stress-free", "what_changes": "M", "about": "These values are gathered from the members' own records, and the series may have further members that aren't given here. A pair of members is compared in the methods that have both. The methods disagree on it if two put it in opposite orders, each by more than any stated margin, and it's otherwise too close to tell if one is within that margin. Signs are counted likewise. A percentage is null where the mean size is within the margin. Agreement between methods doesn't show that they're right.", "quantities": [{"quantity": "the ilmenite-type phase's energy over the perovskite one's, in meV per formula unit", "methods_and_checks": ["DFT in VASP at 0 K, in small ordered cells, from structures that the learned potential PET-MAD proposed. Each functional has its own relaxations, but for HSE06, which is on the r²SCAN+rVV10 structures. For such cells it has no check against measurements."], "members": [{"member": "Nb", "r²SCAN+rVV10": 257.6, "PBEsol": 116.7, "LDA": 269.9, "HSE06": 3.5}, {"member": "Ta", "r²SCAN+rVV10": 371.9, "PBEsol": 214.1, "LDA": 383.5, "HSE06": 81.5}], "agreement": {"margin": 1.5, "all methods": {"on_each_member's_sign": {"agree": 2, "disagree": 0}, "on_each_pair's_order": {"agree": 1, "disagree": 0}}, "PBEsol against r²SCAN+rVV10": {"on_each_member's_sign": {"agree": 2, "disagree": 0}, "on_each_pair's_order": {"agree": 1, "disagree": 0}, "mean_difference": -149.0, "mean_absolute_difference_as_percent_of_the_mean_size": 47.5, "mean_absolute_difference_in_changes_between_members_as_percent_of_their_mean_size": 14.8}, "LDA against r²SCAN+rVV10": {"on_each_member's_sign": {"agree": 2, "disagree": 0}, "on_each_pair's_order": {"agree": 1, "disagree": 0}, "mean_difference": 11.9, "mean_absolute_difference_as_percent_of_the_mean_size": 3.8, "mean_absolute_difference_in_changes_between_members_as_percent_of_their_mean_size": 0.6}, "HSE06 against r²SCAN+rVV10": {"on_each_member's_sign": {"agree": 2, "disagree": 0}, "on_each_pair's_order": {"agree": 1, "disagree": 0}, "mean_difference": -272.0, "mean_absolute_difference_as_percent_of_the_mean_size": 86.5, "mean_absolute_difference_in_changes_between_members_as_percent_of_their_mean_size": 31.8}}}, {"quantity": "the 4H hexagonal phase's energy over the perovskite one's, in meV per formula unit", "methods_and_checks": ["DFT in VASP at 0 K, in small ordered cells, from structures that the learned potential PET-MAD proposed. Each functional has its own relaxations, but for HSE06, which is on the r²SCAN+rVV10 structures. For such cells it has no check against measurements."], "members": [{"member": "Nb", "r²SCAN+rVV10": 526.3, "PBEsol": 425.3, "LDA": 590.2, "HSE06": 359.3}, {"member": "Ta", "r²SCAN+rVV10": 671.9, "PBEsol": 560.4, "LDA": 727.4, "HSE06": 490.8}], "agreement": {"margin": 1.5, "all methods": {"on_each_member's_sign": {"agree": 2, "disagree": 0}, "on_each_pair's_order": {"agree": 1, "disagree": 0}}, "PBEsol against r²SCAN+rVV10": {"on_each_member's_sign": {"agree": 2, "disagree": 0}, "on_each_pair's_order": {"agree": 1, "disagree": 0}, "mean_difference": -106.0, "mean_absolute_difference_as_percent_of_the_mean_size": 17.7, "mean_absolute_difference_in_changes_between_members_as_percent_of_their_mean_size": 7.2}, "LDA against r²SCAN+rVV10": {"on_each_member's_sign": {"agree": 2, "disagree": 0}, "on_each_pair's_order": {"agree": 1, "disagree": 0}, "mean_difference": 59.7, "mean_absolute_difference_as_percent_of_the_mean_size": 10.0, "mean_absolute_difference_in_changes_between_members_as_percent_of_their_mean_size": 5.8}, "HSE06 against r²SCAN+rVV10": {"on_each_member's_sign": {"agree": 2, "disagree": 0}, "on_each_pair's_order": {"agree": 1, "disagree": 0}, "mean_difference": -174.0, "mean_absolute_difference_as_percent_of_the_mean_size": 29.1, "mean_absolute_difference_in_changes_between_members_as_percent_of_their_mean_size": 9.7}}}, {"quantity": "the defect-pyrochlore phase's energy over the perovskite one's, in meV per formula unit", "methods_and_checks": ["DFT in VASP at 0 K, in small ordered cells, from structures that the learned potential PET-MAD proposed. Each functional has its own relaxations, but for HSE06, which is on the r²SCAN+rVV10 structures. For such cells it has no check against measurements."], "members": [{"member": "Nb", "r²SCAN+rVV10": 385.3, "PBEsol": 263.5, "LDA": 368.0, "HSE06": 170.9}, {"member": "Ta", "r²SCAN+rVV10": 339.4, "PBEsol": 220.4, "LDA": 344.3, "HSE06": 109.3}], "agreement": {"margin": 1.5, "all methods": {"on_each_member's_sign": {"agree": 2, "disagree": 0}, "on_each_pair's_order": {"agree": 1, "disagree": 0}}, "PBEsol against r²SCAN+rVV10": {"on_each_member's_sign": {"agree": 2, "disagree": 0}, "on_each_pair's_order": {"agree": 1, "disagree": 0}, "mean_difference": -120.0, "mean_absolute_difference_as_percent_of_the_mean_size": 33.2, "mean_absolute_difference_in_changes_between_members_as_percent_of_their_mean_size": 6.1}, "LDA against r²SCAN+rVV10": {"on_each_member's_sign": {"agree": 2, "disagree": 0}, "on_each_pair's_order": {"agree": 1, "disagree": 0}, "mean_difference": -6.2, "mean_absolute_difference_as_percent_of_the_mean_size": 3.1, "mean_absolute_difference_in_changes_between_members_as_percent_of_their_mean_size": 48.4}, "HSE06 against r²SCAN+rVV10": {"on_each_member's_sign": {"agree": 2, "disagree": 0}, "on_each_pair's_order": {"agree": 1, "disagree": 0}, "mean_difference": -222.0, "mean_absolute_difference_as_percent_of_the_mean_size": 61.3, "mean_absolute_difference_in_changes_between_members_as_percent_of_their_mean_size": 34.2}}}]}